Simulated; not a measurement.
{"series": "Adsorption of the hydrogen halides on fluorinated hexagonal La₂O₃(0001), with 15.0 F per nm²", "what_changes": "the halogen", "about": "These values are gathered from the members' own records, and the series may have further members that aren't given here. A pair of members is compared in the methods that have both. The methods disagree on it if two put it in opposite orders, each by more than any stated margin, and it's otherwise too close to tell if one is within that margin. Signs are counted likewise. A percentage is null where the mean size is within the margin. Agreement between methods doesn't show that they're right.", "quantities": [{"quantity": "adsorption energy, in eV", "methods_and_checks": ["Plane-wave PAW DFT, with one adsorbate in a periodic slab's cell. A learned potential proposed the poses, r²SCAN+rVV10 relaxed the best, and the other functionals took its lowest structure, which they relaxed again on metals and left as it was elsewhere, so another form may be lower in them. Each value is for the lowest structure found in which the adsorbate stays whole, counted from the clean slab and the free adsorbate, and is negative for binding. A member that reacted in every start, or in effect in its lowest structure, is missing. Reactions weren't searched for and no barrier was calculated, so a member with no remark on a lower product may be only metastable too. Members can also differ in their cell, as each one's coverage shows, and unlike surfaces in their slab's thickness and in how fully they're ended."], "members": [{"member": "HF", "note": "0.8 per nm²; F bonded to the surface's La at 2.60 Å, hydrogen-bonded; counted from a metastable form of the clean slab; its class is unchecked against measurements", "r²SCAN+rVV10": -0.67, "rev-vdW-DF2": -0.55, "RPBE-D3": -0.4, "HSE06-D3": -0.58, "ωB97M-V": -0.59}, {"member": "HCl", "note": "0.8 per nm²; Cl bonded to the surface's La at 3.17 Å, hydrogen-bonded; counted from a metastable form of the clean slab; the search also met a lower product of a reaction, at -0.58 eV in r²SCAN+rVV10; its class is unchecked against measurements", "r²SCAN+rVV10": -0.43, "rev-vdW-DF2": -0.35, "RPBE-D3": -0.27, "HSE06-D3": -0.42, "ωB97M-V": -0.39}, {"member": "HBr", "note": "0.8 per nm²; Br bonded to the surface's La at 3.34 Å, hydrogen-bonded; counted from a metastable form of the clean slab; the search also met a lower product of a reaction, at -0.62 eV in r²SCAN+rVV10; its class is unchecked against measurements", "r²SCAN+rVV10": -0.39, "rev-vdW-DF2": -0.32, "RPBE-D3": -0.27, "HSE06-D3": -0.42, "ωB97M-V": -0.37}], "agreement": {"margin": 0.05, "all methods": {"on_each_member's_sign": {"agree": 3, "disagree": 0}, "on_each_pair's_order": {"agree": 2, "disagree": 0, "too_close_to_tell": 1}}, "rev-vdW-DF2 against r²SCAN+rVV10": {"on_each_member's_sign": {"agree": 3, "disagree": 0}, "on_each_pair's_order": {"agree": 2, "disagree": 0, "too_close_to_tell": 1}, "mean_difference": 0.09, "mean_absolute_difference_as_percent_of_the_mean_size": 18.1, "mean_absolute_difference_in_changes_between_members_as_percent_of_their_mean_size": 17.9}, "RPBE-D3 against r²SCAN+rVV10": {"on_each_member's_sign": {"agree": 3, "disagree": 0}, "on_each_pair's_order": {"agree": 2, "disagree": 0, "too_close_to_tell": 1}, "mean_difference": 0.183, "mean_absolute_difference_as_percent_of_the_mean_size": 36.9, "mean_absolute_difference_in_changes_between_members_as_percent_of_their_mean_size": 53.6}, "HSE06-D3 against r²SCAN+rVV10": {"on_each_member's_sign": {"agree": 3, "disagree": 0}, "on_each_pair's_order": {"agree": 2, "disagree": 0, "too_close_to_tell": 1}, "mean_difference": 0.0233, "mean_absolute_difference_as_percent_of_the_mean_size": 8.7, "mean_absolute_difference_in_changes_between_members_as_percent_of_their_mean_size": 42.9}, "ωB97M-V against r²SCAN+rVV10": {"on_each_member's_sign": {"agree": 3, "disagree": 0}, "on_each_pair's_order": {"agree": 2, "disagree": 0, "too_close_to_tell": 1}, "mean_difference": 0.0467, "mean_absolute_difference_as_percent_of_the_mean_size": 9.4, "mean_absolute_difference_in_changes_between_members_as_percent_of_their_mean_size": 21.4}}}]}